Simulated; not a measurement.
{"title": "Ordered monolayers of R–PO(OH)₂ (R = octyl) on bare W(110)", "method": "Plane-wave PAW DFT in VASP 6.6.1, at 0 K with no vibrations. rev-vdW-DF2 relaxed the structures, and r²SCAN+rVV10, optB88-vdW and BEEF-vdW are single points on those. The three vdW-DFs use VASP's recommended PAW datasets at 500 eV, and r²SCAN+rVV10 harder ones at 600 eV. The single points have real-space projectors, a dipole correction and on a metal a finer mesh of k-points than the relaxations. Smearing is Gaussian, of 0.15 eV on a metal and otherwise 0.03, and energies are extrapolated to none. At each density, rigid molecules with extended chains were packed from random starts, the learned potential PET-MAD-S with D3 relaxed and varied the best of those, and DFT relaxed the lowest few. The free molecule is the lowest of up to four conformers, with its chain extended.", "known_errors": "This kind of calculation missed our marks against measured monolayers, each of which was compared at its measured density, or else at the one with the lowest energy per molecule. For 33 layers the change of work function was off by 0.5 to 0.6 eV (69 to 87%, by the functional), mostly too negative, which is about as poor as guessing one value. Only 8 of those were measured from a clean face, and there rev-vdW-DF2 was off by 0.4 eV (56%). The tilts of 22 were off by 23° (109%), mostly too large. The thicknesses of 13 were off by 18%, and the densities of 18 by 19%, both mostly too small. The energies are unchecked. A second, harder search of 55 random layers found a packing over 0.1 eV lower for 3 of them, by up to 0.3 eV (16%). It moved their changes of work function, which depend strongly on the packing, by about 0.14 eV (12%) on average, and by up to 1.6 eV. Finer k-points moved 16 layers' energies by at most 0.02 eV (0.3% on average). The layer is a perfect crystal with at most three molecules in its cell, on a flat face. So small a cell can space the heads unevenly, which overstates a layer's crowding. A real layer has disordered chains, domains and pinholes, and may rebuild the face, as thiolates do on Cu, Ag and Au by binding adatoms. The search started from the stated form of the head, with acidic protons free to move, so another form may be lower. No barrier to forming the layer, or to its falling apart, was calculated. The energies leave out the entropy that a gas loses on binding, and any solvent, so they don't by themselves say which density forms. ", "face": {"name": "bare W(110)", "made": "The slab was cut from the bulk crystal, with 4 atomic layers. The lowest 2 are held at the bulk's places. It keeps the lattice constants of r²SCAN+rVV10, and was relaxed again in each layer's own cell."}, "molecule": {"formula": "C₈H₁₉O₃P", "smiles": "OP(=O)(O)CCCCCCCC", "R": "octyl"}, "equation": "R–PO(OH)₂ → RPO₃* + H₂", "notation": "* marks what is on the face, and a negative energy is downhill from the clean face and the gas. A tilt is from the face's normal, and the thickness runs from the clean face's highest atom to each molecule's highest, both other than H, and is averaged over the cell's molecules. The change of work function is that of the vacuum level over the face, against that under the slab.", "layers": [{"molecules_per_nm²": 4.72, "area_per_molecule_Å²": 21.2, "molecules_in_the_cell": 1, "k_points": "9×10", "energy_of_the_equation_per_molecule_eV": {"rev-vdW-DF2": -4.0, "r²SCAN+rVV10": -4.19, "optB88-vdW": -4.39, "BEEF-vdW": -3.45}, "energy_per_area_in_rev-vdW-DF2_eV_per_nm²": -18.9, "change_of_work_function_eV": {"rev-vdW-DF2": -1.74, "r²SCAN+rVV10": -1.76, "optB88-vdW": -1.67, "BEEF-vdW": -1.59}, "work_function_of_the_clean_slab_eV": {"rev-vdW-DF2": 5.07, "r²SCAN+rVV10": 5.02, "optB88-vdW": 5.07, "BEEF-vdW": 5.07}, "tilt_of_each_tail_degrees": [34], "thickness_Å": 11.5, "gauche_bonds_within_the_cell's_tails": 0, "each_molecule's_bonds_to_the_face_Å": ["O–W 2.05, O–W 2.05, O–W 2.06"], "packings_relaxed_with_the_potential": 74, "DFT's_other_packings_above_it_eV_per_molecule": [0.01, 0.08]}, {"molecules_per_nm²": 4.04, "area_per_molecule_Å²": 24.7, "molecules_in_the_cell": 2, "k_points": "5×8", "energy_of_the_equation_per_molecule_eV": {"rev-vdW-DF2": -3.93, "r²SCAN+rVV10": -4.11, "optB88-vdW": -4.3, "BEEF-vdW": -3.48}, "energy_per_area_in_rev-vdW-DF2_eV_per_nm²": -15.9, "change_of_work_function_eV": {"rev-vdW-DF2": -1.68, "r²SCAN+rVV10": -1.73, "optB88-vdW": -1.61, "BEEF-vdW": -1.53}, "work_function_of_the_clean_slab_eV": {"rev-vdW-DF2": 5.07, "r²SCAN+rVV10": 5.02, "optB88-vdW": 5.07, "BEEF-vdW": 5.07}, "tilt_of_each_tail_degrees": [46, 38], "thickness_Å": 10.7, "gauche_bonds_within_the_cell's_tails": 0, "each_molecule's_bonds_to_the_face_Å": ["O–W 2.06, O–W 2.06, O–W 2.08", "O–W 2.04, O–W 2.08, O–W 2.09"], "packings_relaxed_with_the_potential": 78, "DFT's_other_packings_above_it_eV_per_molecule": [0.08, 0.15]}, {"molecules_per_nm²": 3.54, "area_per_molecule_Å²": 28.3, "molecules_in_the_cell": 1, "k_points": "8×8", "energy_of_the_equation_per_molecule_eV": {"rev-vdW-DF2": -3.89, "r²SCAN+rVV10": -4.08, "optB88-vdW": -4.27, "BEEF-vdW": -3.51}, "energy_per_area_in_rev-vdW-DF2_eV_per_nm²": -13.8, "change_of_work_function_eV": {"rev-vdW-DF2": -1.63, "r²SCAN+rVV10": -1.69, "optB88-vdW": -1.56, "BEEF-vdW": -1.49}, "work_function_of_the_clean_slab_eV": {"rev-vdW-DF2": 5.07, "r²SCAN+rVV10": 5.02, "optB88-vdW": 5.06, "BEEF-vdW": 5.06}, "tilt_of_each_tail_degrees": [50], "thickness_Å": 9.7, "gauche_bonds_within_the_cell's_tails": 0, "each_molecule's_bonds_to_the_face_Å": ["O–W 2.06, O–W 2.06, O–W 2.09"], "packings_relaxed_with_the_potential": 78, "DFT's_other_packings_above_it_eV_per_molecule": [0.08]}], "between_the_densities": {"molecules_per_nm²_with_the_lowest_energy_per_molecule": {"rev-vdW-DF2": 4.72, "r²SCAN+rVV10": 4.72, "optB88-vdW": 4.72, "BEEF-vdW": 3.54}, "one_density_is_within_0.05_eV_of_the_lowest_in_every_method": false, "energy_of_each_added_molecule_eV": {"from 3.54 to 4.04 per nm²": {"rev-vdW-DF2": -4.2, "r²SCAN+rVV10": -4.4, "optB88-vdW": -4.6, "BEEF-vdW": -3.2}, "from 4.04 to 4.72 per nm²": {"rev-vdW-DF2": -4.4, "r²SCAN+rVV10": -4.6, "optB88-vdW": -4.9, "BEEF-vdW": -3.3}}, "note": "An added molecule's energy is a small difference between two layers, which magnifies their errors several times."}, "structure_of_one_layer": {"molecules_per_nm²": 4.72, "cell_Å": [[0.913, 5.162, 0.0], [-3.65, 2.581, 0.0], [0.0, 0.0, 42.0]], "atoms_Å": ["W -2.74 3.87 1.00 held", "W -1.83 5.16 3.24 held", "W -1.83 1.29 5.47", "W -0.92 2.59 7.69", "W 0.00 3.87 1.00 held", "W 0.00 0.00 3.24 held", "W -2.74 3.87 5.49", "W -1.82 5.15 7.73", "W -1.83 1.29 1.00 held", "W -0.91 2.58 3.24 held", "W 0.00 3.87 5.47", "W -3.64 2.58 7.73", "O -0.85 2.54 9.74", "P 0.35 1.70 10.25", "O 0.13 0.22 9.77", "O 1.66 2.39 9.77", "C 0.35 1.72 12.04", "C -0.91 1.10 12.66", "C -1.00 1.40 14.16", "C -2.24 0.82 14.84", "C -2.33 1.20 16.32", "C -3.57 0.63 17.02", "C -3.67 1.04 18.50", "C -4.90 0.46 19.19", "H 0.44 2.79 12.32", "H 1.27 1.22 12.39", "H -1.81 1.49 12.14", "H -0.91 0.01 12.48", "H -0.09 1.02 14.67", "H -0.99 2.50 14.31", "H -2.25 -0.28 14.74", "H -3.15 1.19 14.32", "H -1.42 0.85 16.85", "H -2.32 2.30 16.42", "H -4.48 0.97 16.49", "H -3.56 -0.47 16.94", "H -3.68 2.14 18.57", "H -2.76 0.71 19.03", "H -4.96 0.77 20.24", "H -5.83 0.78 18.68", "H -4.89 -0.64 19.17"]}, "run_times": ["rev-vdW-DF2 relaxation of a molecule in VASP, with the learned potential PET-MAD-S choosing the steps, 4 runs (31 atoms): 406 to 775 s each on 32 vCPUs (AMD EPYC).", "single points of a molecule in VASP, in rev-vdW-DF2, optB88-vdW, BEEF-vdW (31 atoms): 419 s on 32 vCPUs (AMD EPYC).", "single points of a molecule in VASP, in r²SCAN+rVV10 (31 atoms): 472 s on 32 vCPUs (AMD EPYC).", "rev-vdW-DF2 relaxation of a molecule in VASP, with the learned potential PET-MAD-S choosing the steps (2 atoms): 160 s on 8 vCPUs (AMD EPYC).", "single points of a molecule in VASP, in rev-vdW-DF2, optB88-vdW, BEEF-vdW (2 atoms): 206 s on 8 vCPUs (AMD EPYC).", "single points of a molecule in VASP, in r²SCAN+rVV10 (2 atoms): 183 s on 8 vCPUs (AMD EPYC).", "search over packings with the learned potential PET-MAD-S and D3, 2 runs (41 to 45 atoms): 197 to 260 s each on 16 vCPUs (AMD EPYC).", "rev-vdW-DF2 relaxation in VASP, with the learned potential PET-MAD-S choosing the steps, 14 runs (12 to 45 atoms): 760 to 3,917 s each on 16 vCPUs (AMD EPYC, Intel Xeon).", "single points in VASP, in rev-vdW-DF2, optB88-vdW, BEEF-vdW, 8 runs (12 to 45 atoms): 2,171 to 4,755 s each on 16 vCPUs (AMD EPYC).", "single points in VASP, in r²SCAN+rVV10, 6 runs (12 to 86 atoms): 3,401 to 12,619 s each on 32 vCPUs (AMD EPYC, Intel Xeon).", "single points in VASP, in rev-vdW-DF2, with spin, 2 runs (41 to 45 atoms): 874 to 898 s each on 16 vCPUs (AMD EPYC).", "search over packings with the learned potential PET-MAD-S and D3 (86 atoms): 529 s on 32 vCPUs (AMD EPYC).", "rev-vdW-DF2 relaxation in VASP, with the learned potential PET-MAD-S choosing the steps, 3 runs (86 atoms): 6,806 to 11,738 s each on 32 vCPUs (AMD EPYC, Intel Xeon).", "single points in VASP, in rev-vdW-DF2, optB88-vdW, BEEF-vdW, 2 runs (86 atoms): 2,918 to 4,003 s each on 32 vCPUs (AMD EPYC, Intel Xeon).", "single points in VASP, in rev-vdW-DF2, with spin (86 atoms): 2,983 s on 32 vCPUs (AMD EPYC)."]}